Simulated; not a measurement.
{"material": "P6₃mc MoN(11-20) on R-3 MgTiO₃(01-12)", "family": "metals on semiconductors and insulators", "design": {"substrate": "MgTiO3", "film": "MoN", "fit": 1}, "method": "One abrupt interface between two stoichiometric slabs in vacuum, at 0 K, with the film strained to the substrate. Indices are on the axes of each space group's standard setting. Each crystal was relaxed beforehand in r²SCAN+rVV10 in VASP. The learned potential PET-MAD ranked its faces and endings, and with D3 chose the arrangement, and but for magnetic metals and some other magnets set the film's thinning and inner displacements and each slab's far face, which DFT holds as they are. r²SCAN+rVV10 in our DFT code (PAW, 480 eV, dipole correction) relaxed up to 6 Å on each side of the interface, and the same atoms of each slab alone, for up to three pairs of endings. The values are those of the pair with the highest work of separation less the cost of its two cuts, which is the potential's less what the bare slabs gain in DFT. Band edges are those of the unstrained bulk crystals in HSE06, plus any spin–orbit shift from r²SCAN in VASP, lined up by the atoms' potentials in each slab's middle, and followed to the interface along any field there.", "check_against_measurements": {"summary": "The barriers were compared with published measurements on 249 pairs, whatever face was measured and with a pair's two barriers related by its measured gap, and were 0.45 eV off for electrons and 0.53 for holes (root mean square), with the largest misses on wide gaps. Their differences between two substrates under one metal beat predicting none, though for electrons only narrowly without the gaps of over 5 eV, but those between two metals on one substrate didn't: they were 0.44 eV off against 0.38, though 70% of those measured at 0.2 eV or more had the right sign. The works were compared with those of 62 pairs, mostly from liquid drops on ceramics or glass and then raised by 28% (the median by which the solid metals' calculated surface energies exceed their liquids' measured surface tensions), and were 0.76 J/m² too high on average, most of all on nitrides, SiC and diamond, and their differences were worse than predicting none (1.04 against 0.54 J/m²). The dipole is unchecked. Where two metals' barriers were calculated to differ by 0.65 eV or more, the measured difference was typically a third of that, so a ranking of metals is the calculation's, and may not hold in real contacts. The 25 electron barriers that were calculated at 0.6 eV or less, with 1.5 eV or more for holes, were 0.5 eV too low on average. About a fifth of the library was added after this comparison: most of its magnets, ordered alloys and semimetals, every crystal of over 24 atoms, and those with Pr, Nd or a noble gas. Eleven electron barriers with those metals, seven of them Cr's, were then 0.77 eV off, or 0.43 without Cr on BN, which was 2.2 eV too low. Three more were stopped unfinished.", "properties": {"electron barrier": {"bar": "missed, with an error in a change of substrate of 0.63 eV, against a bar of 0.40 and 1.31 for predicting no change", "least_change_taken_as_resolved": "0.65 eV"}, "hole barrier": {"bar": "missed, with an error in a change of substrate of 0.80 eV, against a bar of 0.40 and 1.71 for predicting no change", "least_change_taken_as_resolved": "0.8 eV"}}, "failed": {"a barrier's change between two metals on one substrate": "an error of 0.44 eV, against a bar of 0.40 and 0.38 for predicting no change", "work of separation": "an error in a change of 1.04 J/m², against a bar of 0.45 and 0.54 for predicting no change"}}, "known_limit": "Against measurements of liquid metals on crystals with a gap, this method's works of separation did worse than predicting no change. They are those of ideal, clean faces, and can be many times the measured ones, above all on diamond, SiC and nitrides. Our DFT code often warns that a k-mesh, which is shifted off Γ, lacks the crystal's symmetry. For 107 bulk crystals with that warning, the HSE06 gaps were within 0.1 eV of VASP's. Its effect on the slabs is untested.", "warnings": ["Nothing tests how far the two crystals would react in time, or whether this interface could be grown. Other faces, endings or oxygen contents can give very different values."], "caution": "Some of these results are doubtful; see the notes after them.", "substrate": {"formula": "MgTiO3", "space_group": "R-3", "lattice_lengths_A": [5.045, 5.045, 13.805], "face": "(01-12)", "cells_in_the_ending": 1, "outer_planes_before_relaxing": "O₂, MgTi at 0.4 Å, O₂ at 1.2 Å, MgTiO at 2.1 Å", "on_the_relaxed_bare_face": "each element's outermost atom lies at a depth of 0.0 Å for O, 0.4 Å for Mg and 0.5 Å for Ti", "hse06_gap_eV": 5.27, "r2scan_rvv10_gap_without_spin_orbit_coupling_eV": 4.02, "spin_orbit_coupling_included": false, "bare_ionisation_energy_eV": 7.64, "bare_electron_affinity_eV": 2.37}, "film": {"formula": "MoN", "space_group": "P6_3mc", "lattice_lengths_A": [5.733, 5.733, 5.637], "face": "(11-20)", "cells_in_the_ending": 1, "outer_planes_before_relaxing": "Mo₄N₄, Mo₄N₄ at 1.4 Å, Mo₄N₄ at 2.9 Å", "on_the_relaxed_bare_face": "each element's outermost atom lies at a depth of 0.0 Å for N and 0.1 Å for Mo", "note": "The lattice lengths are the unstrained crystal's, and the bare levels the strained film's.", "bare_work_function_eV": 4.15}, "fit": "1 cell of MoN(11-20) on 2 of MgTiO₃(01-12), with [0001] along [01-1-1], in 54.9 Å² and 180 atoms; the film is strained by +1.6% and −3.4% in the plane and +1.5% along its normal", "values": {"electron_barrier_eV": 0.84, "hole_barrier_eV": 4.43, "work_of_separation_J_per_m2": 2.8, "shortest_distance_across_A": 1.93, "interface_dipole_eV": 0.94}, "standard_errors": {}, "definitions": {"electron_barrier_eV": "The substrate's conduction edge less the Fermi level.", "hole_barrier_eV": "The Fermi level less the substrate's valence edge.", "work_of_separation_J_per_m2": "The energy to part the interface into two relaxed slabs, with the film still strained.", "shortest_distance_across_A": "The shortest distance between an atom of the substrate and one of the film.", "interface_dipole_eV": "How far joining raises the film's levels against the substrate's, from where a common vacuum level puts them."}, "search": ["the learned potential PET-MAD, with D3's dispersion, relaxed 96 placings of 3 pairs of endings, and has a work of separation of 3.12 J/m² for this one", "MgTiO₃ ends, before relaxing and in one cell of its face, in O₂, MgTi at 0.4 Å, O₂ at 1.2 Å, MgTiO at 2.1 Å", "MoN ends, before relaxing and in one cell of its face, in Mo₄N₄, Mo₄N₄ at 1.4 Å, Mo₄N₄ at 2.9 Å"], "other_endings": ["in the same DFT with MoN ending in Mo₄N₄, Mo₄N₄ at 1.5 Å, Mo₄N₄ at 3.0 Å, which ranks 0.01 J/m² behind: electron barrier 0.84 eV, hole barrier 4.43 eV, dipole +0.95 eV and work of separation 2.80 J/m², with a bare work function of 4.16 eV for MoN and N–Ti nearest across (its joined cell's furthest atom, of Mo, moved 0.29 Å; less sure, for a slab that may have changed form)", "in the same DFT with MoN ending in Mo₂N₂, Mo₄N₄ at 1.5 Å, Mo₄N₄ at 3.0 Å (the cut goes through a plane of Mo₄N₄, and leaves it partly filled, with Mo₂N₂), which ranks 1.22 J/m² behind: electron barrier 1.26 eV, hole barrier 4.01 eV, dipole +0.79 eV and work of separation 1.72 J/m², with a bare work function of 4.42 eV for MoN and N–Ti nearest across (its joined cell's furthest atom, of Mo, moved 0.30 Å; less sure, for a slab that may have changed form)", "another pair of endings ties with the first, in this ranking or in the potential's alone, so its values could have come first"], "bonding": "shortest distance across 1.93 Å (N–Ti, the film's atom first); contacts within 1.17 times their covalent radii and 0.7 Å of both atoms' shortest: N–Ti 3.6 per nm² at 1.93–1.96 Å, N–Mg 3.6 per nm² at 2.10 Å, Mo–O 14.6 per nm² at 2.10–2.37 Å", "structure": {"cell_A": [[0.0, 5.446, 0.0], [-10.089, 0.0, 0.0], [0.0, 0.0, 44.8]], "symbols": "O O Ti Mg O O Mg Ti O O O O Ti Mg O O Mg Ti O O O O Ti Mg O O Mg Ti O O O O Ti Mg O O Mg Ti O O O O Ti Mg O O Mg Ti O O O O Ti Mg O O Mg Ti O O O O Ti Mg O O Mg Ti O O O O Ti Mg O O Mg Ti O O O O Ti Mg O O Mg Ti O O O O Ti Mg O O Mg Ti O O Mo Mo N N N N Mo Mo Mo Mo Mo Mo N N N N Mo Mo N N N N Mo Mo Mo Mo Mo Mo N N N N Mo Mo N N N N Mo Mo Mo Mo Mo Mo N N N N Mo Mo N N N N Mo Mo Mo Mo Mo Mo N N N N Mo Mo N N N N Mo Mo Mo Mo Mo Mo N N N N", "substrate_atoms": 100, "positions_from_the_learned_potential_A": [[-0.71, 3.89, 6.62], [-1.61, 1.09, 6.75], [-5.23, 0.08, 7.15], [-2.39, 2.95, 7.05], [-3.98, 1.64, 7.62], [-3.46, 4.52, 7.77], [-4.98, 3.15, 8.51], [-2.63, 0.56, 8.5], [-0.84, 5.25, 8.87], [-1.81, 2.48, 8.99], [-3.24, 0.66, 10.26], [-4.2, 3.35, 10.39], [-2.51, 2.6, 10.69], [-0.0, 5.29, 10.71], [-1.53, 4.0, 11.43], [-0.98, 1.43, 11.52], [-2.52, 0.13, 12.24], [-0.0, 2.84, 12.25], [-3.36, 2.08, 12.54], [-4.35, 4.78, 12.65], [-0.7, 2.99, 13.98], [-1.68, 0.24, 14.09], [-5.04, 4.92, 14.38], [-2.52, 2.19, 14.38], [-4.06, 0.89, 15.11], [-3.51, 3.77, 15.21], [-5.04, 2.47, 15.93], [-2.52, 5.18, 15.94], [-0.84, 4.41, 16.23], [-1.83, 1.67, 16.34], [-3.22, 5.33, 17.67], [-4.2, 2.58, 17.78], [-2.52, 1.81, 18.07], [-0.0, 4.52, 18.08], [-1.53, 3.21, 18.82], [-0.98, 0.66, 18.92], [-2.52, 4.8, 19.6], [-10.08, 2.06, 19.6], [-3.37, 1.3, 19.92], [-4.35, 4.01, 20.03], [-0.69, 2.24, 21.37], [-1.67, 4.91, 21.47], [-5.08, 4.11, 21.71], [-2.48, 1.4, 21.75], [-4.05, 0.06, 22.49], [-3.51, 2.95, 22.55], [-4.94, 1.67, 23.23], [-2.64, 4.41, 23.3], [-0.81, 3.75, 23.71], [-1.85, 0.98, 23.76], [-5.75, 3.89, 6.62], [-6.65, 1.09, 6.75], [-0.19, 0.08, 7.15], [-7.44, 2.95, 7.05], [-9.03, 1.64, 7.62], [-8.5, 4.52, 7.77], [-10.02, 3.15, 8.51], [-7.67, 0.56, 8.5], [-5.89, 5.25, 8.87], [-6.85, 2.48, 8.99], [-8.28, 0.66, 10.26], [-9.24, 3.35, 10.39], [-7.55, 2.6, 10.69], [-5.05, 5.29, 10.71], [-6.58, 4.0, 11.43], [-6.03, 1.43, 11.52], [-7.57, 0.13, 12.24], [-5.04, 2.84, 12.25], [-8.41, 2.08, 12.54], [-9.39, 4.78, 12.65], [-5.74, 2.99, 13.98], [-6.73, 0.24, 14.09], [-10.09, 4.92, 14.38], [-7.57, 2.19, 14.38], [-9.11, 0.89, 15.11], [-8.55, 3.77, 15.21], [-10.09, 2.47, 15.93], [-7.57, 5.18, 15.94], [-5.89, 4.41, 16.23], [-6.87, 1.67, 16.34], [-8.26, 5.33, 17.67], [-9.25, 2.58, 17.78], [-7.57, 1.81, 18.07], [-5.04, 4.52, 18.08], [-6.58, 3.21, 18.82], [-6.02, 0.66, 18.92], [-7.57, 4.81, 19.6], [-5.03, 2.06, 19.6], [-8.41, 1.3, 19.92], [-9.39, 4.01, 20.03], [-5.74, 2.24, 21.37], [-6.72, 4.91, 21.47], [-0.02, 4.11, 21.71], [-7.53, 1.41, 21.75], [-9.1, 0.07, 22.49], [-8.56, 2.96, 22.55], [-9.98, 1.67, 23.24], [-7.68, 4.43, 23.32], [-5.85, 3.73, 23.71], [-6.9, 0.98, 23.76], [-8.82, 2.53, 37.97], [-3.97, 5.24, 37.97], [-2.31, 1.13, 38.17], [-0.34, 3.83, 38.17], [-7.36, 1.11, 38.18], [-5.4, 3.85, 38.17], [-3.75, 2.52, 37.97], [-8.97, 5.25, 37.95], [-6.45, 2.54, 36.98], [-6.29, 5.25, 36.77], [-1.26, 5.27, 36.98], [-1.42, 2.52, 36.75], [-2.98, 3.99, 36.73], [-9.78, 1.26, 36.71], [-8.01, 3.97, 36.71], [-4.73, 1.27, 36.72], [-3.72, 2.55, 35.31], [-9.03, 5.28, 35.3], [-7.21, 1.12, 35.34], [-5.54, 3.77, 35.34], [-2.17, 1.04, 35.34], [-0.5, 3.84, 35.34], [-8.77, 2.56, 35.27], [-3.99, 5.28, 35.28], [-1.47, 2.51, 33.94], [-1.18, 5.24, 33.84], [-6.23, 5.24, 33.93], [-6.53, 2.52, 33.84], [-8.05, 4.03, 33.87], [-4.7, 1.31, 33.86], [-3.01, 3.99, 33.86], [-9.74, 1.26, 33.87], [-8.74, 2.56, 32.47], [-4.01, 5.29, 32.45], [-2.19, 1.08, 32.43], [-0.48, 3.76, 32.43], [-7.23, 1.03, 32.42], [-5.53, 3.81, 32.41], [-3.69, 2.57, 32.37], [-9.05, 5.28, 32.39], [-6.55, 2.5, 31.01], [-6.23, 5.23, 30.92], [-1.16, 5.24, 31.01], [-1.48, 2.51, 30.93], [-2.99, 4.05, 30.97], [-9.74, 1.32, 30.97], [-8.06, 3.97, 30.97], [-4.72, 1.27, 30.97], [-3.7, 2.56, 29.56], [-9.05, 5.29, 29.53], [-7.23, 1.08, 29.53], [-5.53, 3.76, 29.53], [-2.18, 1.04, 29.54], [-0.48, 3.8, 29.53], [-8.74, 2.57, 29.49], [-4.02, 5.28, 29.5], [-1.5, 2.5, 28.1], [-1.19, 5.22, 28.07], [-6.23, 5.23, 28.11], [-6.53, 2.51, 28.06], [-8.04, 4.03, 28.09], [-4.72, 1.31, 28.08], [-3.0, 4.0, 28.09], [-9.77, 1.29, 28.08], [-8.77, 2.57, 26.62], [-4.01, 5.29, 26.66], [-2.24, 1.06, 26.69], [-0.47, 3.76, 26.68], [-7.28, 1.04, 26.7], [-5.51, 3.78, 26.68], [-3.71, 2.58, 26.59], [-9.06, 5.29, 26.64], [-6.56, 2.51, 25.35], [-6.22, 5.29, 25.38], [-1.17, 5.28, 25.39], [-1.53, 2.52, 25.32], [-3.02, 4.04, 25.21], [-9.81, 1.3, 25.31], [-8.05, 4.02, 25.22], [-4.76, 1.29, 25.31]], "relaxed_positions_A": [[-0.71, 3.89, 6.62], [-1.61, 1.09, 6.75], [-5.23, 0.08, 7.15], [-2.39, 2.95, 7.05], [-3.98, 1.64, 7.62], [-3.46, 4.52, 7.77], [-4.98, 3.15, 8.51], [-2.63, 0.56, 8.5], [-0.84, 5.25, 8.87], [-1.81, 2.48, 8.99], [-3.24, 0.66, 10.26], [-4.2, 3.35, 10.39], [-2.51, 2.6, 10.69], [-0.0, 5.29, 10.71], [-1.53, 4.0, 11.43], [-0.98, 1.43, 11.52], [-2.52, 0.13, 12.24], [0.0, 2.84, 12.25], [-3.36, 2.08, 12.54], [-4.35, 4.78, 12.65], [-0.7, 2.99, 13.98], [-1.68, 0.24, 14.09], [-5.04, 4.92, 14.38], [-2.52, 2.19, 14.38], [-4.06, 0.89, 15.11], [-3.51, 3.77, 15.21], [-5.04, 2.47, 15.93], [-2.52, 5.18, 15.94], [-0.84, 4.41, 16.23], [-1.83, 1.67, 16.34], [-3.22, 5.33, 17.67], [-4.2, 2.58, 17.78], [-2.52, 1.81, 18.07], [0.0, 4.52, 18.08], [-1.55, 3.22, 18.8], [-0.98, 0.67, 18.9], [-2.53, 4.8, 19.63], [-10.08, 2.07, 19.63], [-3.37, 1.3, 19.92], [-4.36, 4.0, 20.03], [-0.69, 2.22, 21.36], [-1.66, 4.92, 21.47], [-5.07, 4.12, 21.74], [-2.49, 1.4, 21.78], [-4.05, 0.08, 22.47], [-3.52, 2.95, 22.54], [-4.93, 1.67, 23.25], [-2.64, 4.41, 23.34], [-0.8, 3.73, 23.71], [-1.86, 1.0, 23.79], [-5.75, 3.89, 6.62], [-6.65, 1.09, 6.75], [-0.19, 0.08, 7.15], [-7.44, 2.95, 7.05], [-9.03, 1.64, 7.62], [-8.5, 4.52, 7.77], [-10.02, 3.15, 8.51], [-7.67, 0.56, 8.5], [-5.89, 5.25, 8.87], [-6.85, 2.48, 8.99], [-8.28, 0.66, 10.26], [-9.24, 3.35, 10.39], [-7.55, 2.6, 10.69], [-5.05, 5.29, 10.71], [-6.58, 4.0, 11.43], [-6.03, 1.43, 11.52], [-7.57, 0.13, 12.24], [-5.04, 2.84, 12.25], [-8.41, 2.08, 12.54], [-9.39, 4.78, 12.65], [-5.74, 2.99, 13.98], [-6.73, 0.24, 14.09], [-10.09, 4.92, 14.38], [-7.57, 2.19, 14.38], [-9.11, 0.89, 15.11], [-8.55, 3.77, 15.21], [-10.09, 2.47, 15.93], [-7.57, 5.18, 15.94], [-5.89, 4.41, 16.23], [-6.87, 1.67, 16.34], [-8.26, 5.33, 17.67], [-9.25, 2.58, 17.78], [-7.57, 1.81, 18.07], [-5.04, 4.52, 18.08], [-6.59, 3.22, 18.8], [-6.03, 0.67, 18.9], [-7.57, 4.8, 19.63], [-5.04, 2.06, 19.62], [-8.41, 1.3, 19.92], [-9.4, 4.0, 20.03], [-5.75, 2.22, 21.36], [-6.72, 4.92, 21.48], [-0.02, 4.12, 21.75], [-7.54, 1.41, 21.78], [-9.09, 0.08, 22.48], [-8.57, 2.97, 22.56], [-9.97, 1.67, 23.26], [-7.68, 4.43, 23.36], [-5.85, 3.72, 23.72], [-6.91, 1.0, 23.8], [-8.83, 2.55, 38.01], [-3.98, 5.26, 38.01], [-2.32, 1.15, 38.21], [-0.35, 3.85, 38.21], [-7.37, 1.13, 38.22], [-5.41, 3.87, 38.22], [-3.76, 2.54, 38.01], [-8.98, 5.27, 37.99], [-6.46, 2.56, 37.02], [-6.3, 5.27, 36.81], [-1.27, 5.29, 37.02], [-1.43, 2.54, 36.79], [-2.99, 4.02, 36.77], [-9.79, 1.28, 36.75], [-8.02, 3.99, 36.75], [-4.74, 1.29, 36.77], [-3.73, 2.57, 35.35], [-9.04, 5.3, 35.34], [-7.22, 1.14, 35.38], [-5.55, 3.79, 35.38], [-2.18, 1.06, 35.38], [-0.51, 3.86, 35.38], [-8.78, 2.58, 35.31], [-4.0, 5.3, 35.32], [-1.48, 2.53, 33.98], [-1.19, 5.26, 33.88], [-6.24, 5.26, 33.97], [-6.54, 2.54, 33.88], [-8.06, 4.05, 33.91], [-4.71, 1.33, 33.9], [-3.02, 4.01, 33.9], [-9.75, 1.28, 33.91], [-8.75, 2.58, 32.51], [-4.02, 5.32, 32.49], [-2.19, 1.11, 32.47], [-0.49, 3.78, 32.47], [-7.24, 1.05, 32.46], [-5.54, 3.84, 32.45], [-3.7, 2.59, 32.41], [-9.06, 5.3, 32.43], [-6.56, 2.52, 31.05], [-6.24, 5.25, 30.96], [-1.17, 5.26, 31.05], [-1.49, 2.53, 30.97], [-2.99, 4.07, 31.01], [-9.75, 1.34, 31.01], [-8.07, 3.99, 31.01], [-4.72, 1.29, 31.01], [-3.72, 2.58, 29.63], [-9.05, 5.3, 29.58], [-7.22, 1.12, 29.57], [-5.54, 3.78, 29.58], [-2.19, 1.06, 29.58], [-0.49, 3.84, 29.58], [-8.76, 2.58, 29.5], [-4.02, 5.3, 29.5], [-1.5, 2.54, 28.19], [-1.21, 5.26, 28.12], [-6.25, 5.27, 28.16], [-6.53, 2.55, 28.08], [-8.04, 4.05, 28.12], [-4.71, 1.33, 28.11], [-3.0, 3.99, 28.11], [-9.77, 1.29, 28.12], [-8.79, 2.59, 26.71], [-3.98, 5.31, 26.73], [-2.21, 1.12, 26.73], [-0.5, 3.8, 26.72], [-7.27, 1.09, 26.73], [-5.51, 3.81, 26.71], [-3.71, 2.58, 26.59], [-9.06, 5.31, 26.67], [-6.55, 2.54, 25.39], [-6.24, 5.3, 25.43], [-1.2, 5.3, 25.44], [-1.54, 2.55, 25.34], [-3.06, 4.07, 25.19], [-9.82, 1.31, 25.32], [-8.07, 4.03, 25.24], [-4.78, 1.29, 25.31]], "largest_force_eV_per_A": 0.049}, "notes_on_the_results": {"warnings": ["In the joined cell, through much of the slab of MoN, some distances between neighbours have changed by about 0.3 Å beyond any strain, so it may no longer have the structure that is named."]}, "run_times": ["structure search with the learned potential PET-MAD and D3 (180 atoms): 583 s on 16 vCPUs (Intel Xeon).", "r²SCAN+rVV10 potentials and edges of a bulk crystal in our DFT code (10 atoms): 5 s on 16 vCPUs (AMD EPYC).", "HSE06 band edges of a bulk crystal in our DFT code (10 atoms): 7 s on 16 vCPUs (AMD EPYC).", "r²SCAN+rVV10 relaxation of a slab in our DFT code, 7 runs (80 to 180 atoms): 92 to 3,618 s each on 16 vCPUs (AMD EPYC, Intel Xeon).", "r²SCAN+rVV10 single point of a slab in our DFT code, 7 runs (80 to 180 atoms): 57 to 493 s each on 16 vCPUs (AMD EPYC, Intel Xeon)."]}